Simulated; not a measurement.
{"material": "Fm-3m BaSe(100) on R3m MoS₂(0001)", "family": "junctions of semiconductors and insulators", "design": {"substrate": "MoS2 R3m", "film": "BaSe", "fit": 1}, "method": "One abrupt interface between two stoichiometric slabs in vacuum, at 0 K, with the film strained to the substrate. Indices are on the axes of each space group's standard setting. Each crystal was relaxed beforehand in r²SCAN+rVV10 in VASP. The learned potential PET-MAD ranked its faces and endings, and with D3 chose the arrangement, and but for magnetic metals and some other magnets set the film's thinning and inner displacements and each slab's far face, which DFT holds as they are. r²SCAN+rVV10 in our DFT code (PAW, 480 eV, dipole correction) relaxed up to 6 Å on each side of the interface, and the same atoms of each slab alone, for up to three pairs of endings. The values are those of the pair with the highest work of separation less the cost of its two cuts, which is the potential's less what the bare slabs gain in DFT. Band edges are those of the unstrained bulk crystals in HSE06, plus any spin–orbit shift from r²SCAN in VASP, lined up by the atoms' potentials in each slab's middle, and followed to the interface along any field there.", "check_against_measurements": {"summary": "The valence offsets were compared with published measurements on 103 pairs, whatever face was measured, and the conduction offsets on 40, many of them derived from measured gaps. They were 0.91 and 0.93 eV off (root mean square). Half of the valence offsets were within 0.38 eV, but 19 missed by over 1 eV, and the worst by 3.9 eV. Sorted afterwards, those with a face that is said to be made neutral by a partly filled plane, or with a warning of a field, did no better than predicting no change, and those with a gap of over 6 eV were about 1.2 eV off. The work and the dipole are unchecked. About a fifth of the library was added after this comparison: most of its magnets, ordered alloys and semimetals, every crystal of over 24 atoms, and those with Pr, Nd or a noble gas.", "properties": {"valence offset": {"bar": "missed, with a mean error in a change of 0.92 eV, against a bar of 0.35 and 1.76 for predicting no change", "least_change_taken_as_resolved": "0.95 eV"}, "conduction offset": {"bar": "missed, with a mean error in a change of 0.70 eV, against a bar of 0.35 and 1.42 for predicting no change", "least_change_taken_as_resolved": "0.95 eV"}}}, "known_limit": "Our DFT code often warns that a k-mesh, which is shifted off Γ, lacks the crystal's symmetry. For 107 bulk crystals with that warning, the HSE06 gaps were within 0.1 eV of VASP's. Its effect on the slabs is untested.", "warnings": ["Nothing tests how far the two crystals would react in time, or whether this interface could be grown. Other faces, endings or oxygen contents can give very different values."], "substrate": {"formula": "MoS2", "space_group": "R3m", "lattice_lengths_A": [3.178, 3.178, 18.608], "face": "(0001)", "cells_in_the_ending": 1, "outer_planes_before_relaxing": "S, Mo at 1.6 Å", "on_the_relaxed_bare_face": "each element's outermost atom lies at a depth of 0.0 Å for S and 1.6 Å for Mo", "hse06_gap_eV": 1.41, "r2scan_rvv10_gap_without_spin_orbit_coupling_eV": 1.02, "spin_orbit_coupling_included": true, "bare_ionisation_energy_eV": 5.74, "bare_electron_affinity_eV": 4.33}, "film": {"formula": "BaSe", "space_group": "Fm-3m", "lattice_lengths_A": [6.609, 6.609, 6.609], "face": "(100)", "cells_in_the_ending": 1, "outer_planes_before_relaxing": "BaSe, BaSe at 3.3 Å", "on_the_relaxed_bare_face": "each element's outermost atom lies at a depth of 0.0 Å for Se and 0.0 Å for Ba", "note": "The lattice lengths are the unstrained crystal's, and the bare levels the strained film's.", "hse06_gap_eV": 2.67, "r2scan_rvv10_gap_without_spin_orbit_coupling_eV": 2.31, "spin_orbit_coupling_included": true, "bare_ionisation_energy_eV": 4.65, "bare_electron_affinity_eV": 1.98}, "fit": "5 cells of BaSe(100) on 12 of MoS₂(0001), with [001] along [1-210], in 104.9 Å² and 204 atoms; the film is strained by −0.1% and −3.8% in the plane and +0.9% along its normal", "values": {"valence_offset_eV": 0.58, "conduction_offset_eV": 1.84, "work_of_separation_J_per_m2": 0.39, "shortest_distance_across_A": 3.39, "interface_dipole_eV": -0.51, "alignment": "staggered (type II), with the lower conduction edge in MoS₂ and the higher valence edge in BaSe"}, "standard_errors": {}, "definitions": {"valence_offset_eV": "The film's valence edge less the substrate's.", "conduction_offset_eV": "The film's conduction edge less the substrate's.", "work_of_separation_J_per_m2": "The energy to part the interface into two relaxed slabs, with the film still strained.", "shortest_distance_across_A": "The shortest distance between an atom of the substrate and one of the film.", "interface_dipole_eV": "How far joining raises the film's levels against the substrate's, from where a common vacuum level puts them."}, "search": ["the learned potential PET-MAD, with D3's dispersion, relaxed 32 placings, and has a work of separation of 0.53 J/m² for this one", "MoS₂ ends, before relaxing and in one cell of its face, in S, Mo at 1.6 Å", "BaSe ends, before relaxing and in one cell of its face, in BaSe, BaSe at 3.3 Å"], "other_endings": [], "bonding": "shortest distance across 3.39 Å (Ba–S, the film's atom first); contacts within 1.17 times their covalent radii and 0.7 Å of both atoms' shortest: Ba–S 6.7 per nm² at 3.39–3.68 Å", "structure": {"cell_A": [[6.355, 0.0, 0.0], [-3.178, 16.511, 0.0], [0.0, 0.0, 56.0]], "symbols": "S Mo S S Mo S S Mo S S Mo S S Mo S S Mo S S Mo S S Mo S S Mo S S Mo S S Mo S S Mo S S Mo S S Mo S S Mo S S Mo S S Mo S S Mo S S Mo S S Mo S S Mo S S Mo S S Mo S S Mo S S Mo S S Mo S S Mo S S Mo S S Mo S S Mo S S Mo S S Mo S S Mo S S Mo S S Mo S S Mo S S Mo S S Mo S S Mo S S Mo S S Mo S S Mo S S Mo S S Mo S S Mo S S Mo S S Mo S S Mo S Ba Se Ba Se Ba Se Ba Se Ba Se Ba Se Ba Se Ba Se Ba Se Ba Se Ba Se Ba Se Ba Se Ba Se Ba Se Ba Se Ba Se Ba Se Ba Se Ba Se Ba Se Ba Se Ba Se Ba Se Ba Se Ba Se Ba Se Ba Se Ba Se Ba Se", "substrate_atoms": 144, "positions_from_the_learned_potential_A": [[1.59, 0.93, 7.22], [1.59, 2.76, 8.78], [1.59, 0.93, 10.33], [-0.0, 0.0, 13.37], [-0.0, 1.83, 14.92], [0.0, 0.0, 16.48], [-0.0, 1.83, 19.57], [1.59, 0.92, 21.12], [0.0, 1.83, 22.68], [1.59, 0.92, 25.73], [1.59, 2.74, 27.3], [1.59, 0.89, 28.83], [4.76, 0.93, 7.22], [4.76, 2.76, 8.78], [4.76, 0.93, 10.33], [3.18, 0.0, 13.37], [3.18, 1.83, 14.92], [3.18, 0.0, 16.48], [3.18, 1.83, 19.57], [4.77, 0.92, 21.12], [3.18, 1.83, 22.68], [4.77, 0.92, 25.73], [4.77, 2.75, 27.29], [4.77, 0.9, 28.83], [3.18, 3.68, 7.22], [3.18, 5.51, 8.78], [3.18, 3.68, 10.33], [1.59, 2.75, 13.37], [1.59, 4.59, 14.92], [1.59, 2.75, 16.48], [1.59, 4.59, 19.57], [3.18, 3.67, 21.12], [1.59, 4.59, 22.68], [3.18, 3.65, 25.73], [3.18, 5.49, 27.28], [3.18, 3.67, 28.85], [1.59, 6.43, 7.22], [1.59, 8.26, 8.78], [1.59, 6.43, 10.33], [-0.0, 5.5, 13.37], [-0.0, 7.34, 14.92], [0.0, 5.5, 16.48], [-0.0, 7.34, 19.57], [1.59, 6.42, 21.12], [0.0, 7.34, 22.68], [1.59, 6.4, 25.72], [1.59, 8.25, 27.25], [1.59, 6.43, 28.82], [-0.0, 9.18, 7.22], [-0.0, 11.02, 8.78], [-0.0, 9.18, 10.33], [-1.59, 8.26, 13.37], [-1.59, 10.09, 14.92], [-1.59, 8.26, 16.48], [-1.59, 10.09, 19.57], [-0.0, 9.17, 21.12], [-1.59, 10.09, 22.68], [0.01, 9.15, 25.68], [-0.01, 11.0, 27.22], [-0.01, 9.18, 28.78], [-0.0, 3.68, 7.22], [-0.0, 5.51, 8.78], [-0.0, 3.68, 10.33], [4.77, 2.75, 13.37], [4.77, 4.59, 14.92], [4.77, 2.75, 16.48], [4.77, 4.59, 19.57], [-0.0, 3.67, 21.12], [4.77, 4.59, 22.68], [0.01, 3.65, 25.73], [-0.0, 5.49, 27.28], [0.01, 3.67, 28.85], [4.76, 6.43, 7.22], [4.76, 8.26, 8.78], [4.76, 6.43, 10.33], [3.18, 5.5, 13.37], [3.18, 7.34, 14.92], [3.18, 5.5, 16.48], [3.18, 7.34, 19.57], [4.77, 6.42, 21.12], [3.18, 7.34, 22.68], [4.77, 6.39, 25.7], [4.77, 8.25, 27.23], [4.77, 6.44, 28.81], [3.18, 9.18, 7.22], [3.18, 11.02, 8.78], [3.18, 9.18, 10.33], [1.59, 8.26, 13.37], [1.59, 10.09, 14.92], [1.59, 8.26, 16.48], [1.59, 10.09, 19.57], [3.18, 9.17, 21.12], [1.59, 10.09, 22.68], [3.17, 9.15, 25.68], [3.19, 11.0, 27.22], [3.19, 9.18, 28.78], [1.59, 11.93, 7.22], [1.59, 13.77, 8.78], [1.59, 11.93, 10.33], [-0.0, 11.01, 13.37], [-0.0, 12.84, 14.92], [0.0, 11.01, 16.48], [-0.0, 12.84, 19.57], [1.59, 11.92, 21.12], [0.0, 12.84, 22.68], [1.59, 11.93, 25.68], [1.59, 13.76, 27.25], [1.59, 11.9, 28.77], [-0.0, 14.69, 7.22], [3.18, 0.01, 8.78], [-0.0, 14.69, 10.33], [-1.59, 13.76, 13.37], [-1.59, 15.59, 14.92], [-1.59, 13.76, 16.48], [-1.59, 15.59, 19.57], [-0.0, 14.68, 21.12], [-1.59, 15.59, 22.68], [0.01, 14.68, 25.69], [-0.0, 16.5, 27.27], [-0.01, 14.64, 28.8], [-1.59, 11.93, 7.22], [-1.59, 13.77, 8.78], [-1.59, 11.93, 10.33], [3.18, 11.01, 13.37], [3.18, 12.84, 14.92], [3.18, 11.01, 16.48], [3.18, 12.84, 19.57], [-1.59, 11.92, 21.12], [3.18, 12.84, 22.68], [-1.59, 11.92, 25.66], [-1.59, 13.74, 27.23], [-1.59, 11.91, 28.76], [3.18, 14.69, 7.22], [6.35, 0.01, 8.78], [3.18, 14.69, 10.33], [1.59, 13.76, 13.37], [1.59, 15.59, 14.92], [1.59, 13.76, 16.48], [1.59, 15.59, 19.57], [3.18, 14.68, 21.12], [1.59, 15.59, 22.68], [3.18, 14.68, 25.69], [-3.17, 16.5, 27.27], [3.19, 14.64, 28.8], [-1.61, 12.05, 48.76], [1.57, 12.05, 48.78], [1.56, 12.05, 45.5], [-1.61, 12.05, 45.5], [-1.62, 12.04, 42.16], [1.56, 12.04, 42.16], [1.56, 12.04, 38.83], [-1.62, 12.04, 38.83], [-1.62, 12.05, 35.48], [1.56, 12.04, 35.55], [1.56, 12.05, 32.16], [-1.61, 12.05, 32.3], [1.56, 2.14, 48.76], [4.74, 2.14, 48.78], [4.74, 2.14, 45.5], [1.57, 2.14, 45.5], [1.56, 2.14, 42.16], [4.74, 2.14, 42.16], [4.74, 2.14, 38.83], [1.56, 2.14, 38.83], [1.56, 2.13, 35.46], [4.74, 2.14, 35.53], [4.74, 2.15, 32.08], [1.56, 2.14, 32.28], [1.56, 15.35, 48.76], [-1.61, 15.35, 48.78], [-1.61, 15.35, 45.5], [1.57, 15.35, 45.5], [1.56, 15.35, 42.16], [-1.62, 15.35, 42.16], [-1.62, 15.35, 38.83], [1.56, 15.35, 38.83], [1.56, 15.36, 35.46], [-1.61, 15.35, 35.52], [-1.61, 15.36, 32.0], [1.56, 15.36, 32.27], [1.56, 8.74, 48.76], [-1.61, 8.75, 48.78], [-1.61, 8.75, 45.5], [1.57, 8.74, 45.5], [1.56, 8.74, 42.16], [-1.62, 8.74, 42.16], [-1.62, 8.74, 38.83], [1.56, 8.74, 38.83], [1.56, 8.73, 35.45], [-1.61, 8.74, 35.52], [-1.61, 8.74, 32.05], [1.56, 8.73, 32.26], [4.74, 5.44, 48.76], [1.57, 5.44, 48.78], [1.56, 5.44, 45.5], [4.74, 5.44, 45.5], [4.74, 5.44, 42.16], [1.56, 5.44, 42.16], [1.56, 5.44, 38.83], [4.74, 5.44, 38.83], [4.74, 5.44, 35.47], [1.56, 5.44, 35.53], [1.56, 5.42, 32.08], [4.74, 5.43, 32.3]], "relaxed_positions_A": [[1.59, 0.93, 7.22], [1.59, 2.76, 8.78], [1.59, 0.93, 10.33], [0.0, 0.0, 13.37], [0.0, 1.83, 14.92], [0.0, 0.0, 16.48], [0.0, 1.83, 19.57], [1.59, 0.92, 21.12], [0.0, 1.83, 22.68], [1.59, 0.92, 25.77], [1.59, 2.74, 27.35], [1.59, 0.89, 28.88], [4.76, 0.93, 7.22], [4.76, 2.76, 8.78], [4.76, 0.93, 10.33], [3.18, 0.0, 13.37], [3.18, 1.83, 14.92], [3.18, 0.0, 16.48], [3.18, 1.83, 19.57], [4.77, 0.92, 21.12], [3.18, 1.83, 22.68], [4.77, 0.92, 25.78], [4.77, 2.75, 27.34], [4.76, 0.9, 28.88], [3.18, 3.68, 7.22], [3.18, 5.51, 8.78], [3.18, 3.68, 10.33], [1.59, 2.75, 13.37], [1.59, 4.59, 14.92], [1.59, 2.75, 16.48], [1.59, 4.59, 19.57], [3.18, 3.67, 21.12], [1.59, 4.59, 22.68], [3.17, 3.66, 25.79], [3.18, 5.5, 27.33], [3.17, 3.67, 28.91], [1.59, 6.43, 7.22], [1.59, 8.26, 8.78], [1.59, 6.43, 10.33], [0.0, 5.5, 13.37], [0.0, 7.34, 14.92], [0.0, 5.5, 16.48], [0.0, 7.34, 19.57], [1.59, 6.42, 21.12], [0.0, 7.34, 22.68], [1.59, 6.4, 25.77], [1.59, 8.26, 27.3], [1.59, 6.44, 28.87], [-0.0, 9.18, 7.22], [-0.0, 11.02, 8.78], [-0.0, 9.18, 10.33], [-1.59, 8.26, 13.37], [-1.59, 10.09, 14.92], [-1.59, 8.26, 16.48], [-1.59, 10.09, 19.57], [0.0, 9.17, 21.12], [-1.59, 10.09, 22.68], [0.01, 9.16, 25.72], [-0.01, 11.0, 27.26], [-0.01, 9.18, 28.84], [-0.0, 3.68, 7.22], [-0.0, 5.51, 8.78], [-0.0, 3.68, 10.33], [4.77, 2.75, 13.37], [4.77, 4.59, 14.92], [4.77, 2.75, 16.48], [4.77, 4.59, 19.57], [0.0, 3.67, 21.12], [4.77, 4.59, 22.68], [0.0, 3.66, 25.79], [-0.01, 5.5, 27.33], [0.0, 3.67, 28.9], [4.76, 6.43, 7.22], [4.76, 8.26, 8.78], [4.76, 6.43, 10.33], [3.18, 5.5, 13.37], [3.18, 7.34, 14.92], [3.18, 5.5, 16.48], [3.18, 7.34, 19.57], [4.77, 6.42, 21.12], [3.18, 7.34, 22.68], [4.77, 6.39, 25.75], [4.77, 8.25, 27.27], [4.77, 6.44, 28.86], [3.18, 9.18, 7.22], [3.18, 11.02, 8.78], [3.18, 9.18, 10.33], [1.59, 8.26, 13.37], [1.59, 10.09, 14.92], [1.59, 8.26, 16.48], [1.59, 10.09, 19.57], [3.18, 9.17, 21.12], [1.59, 10.09, 22.68], [3.17, 9.16, 25.72], [3.19, 11.0, 27.26], [3.19, 9.18, 28.84], [1.59, 11.93, 7.22], [1.59, 13.77, 8.78], [1.59, 11.93, 10.33], [0.0, 11.01, 13.37], [0.0, 12.84, 14.92], [0.0, 11.01, 16.48], [0.0, 12.84, 19.57], [1.59, 11.92, 21.12], [0.0, 12.84, 22.68], [1.59, 11.93, 25.72], [1.59, 13.76, 27.29], [1.59, 11.91, 28.82], [-0.0, 14.69, 7.22], [3.18, 0.01, 8.78], [-0.0, 14.69, 10.33], [-1.59, 13.76, 13.37], [-1.59, 15.59, 14.92], [-1.59, 13.76, 16.48], [-1.59, 15.59, 19.57], [0.0, 14.68, 21.12], [-1.59, 15.59, 22.68], [0.01, 14.69, 25.74], [-0.01, 16.5, 27.32], [-0.02, 14.65, 28.85], [-1.59, 11.93, 7.22], [-1.59, 13.77, 8.78], [-1.59, 11.93, 10.33], [3.18, 11.01, 13.37], [3.18, 12.84, 14.92], [3.18, 11.01, 16.48], [3.18, 12.84, 19.57], [-1.59, 11.92, 21.12], [3.18, 12.84, 22.68], [-1.59, 11.92, 25.7], [-1.59, 13.74, 27.26], [-1.59, 11.91, 28.81], [3.18, 14.69, 7.22], [6.35, 0.01, 8.78], [3.18, 14.69, 10.33], [1.59, 13.76, 13.37], [1.59, 15.59, 14.92], [1.59, 13.76, 16.48], [1.59, 15.59, 19.57], [3.18, 14.68, 21.12], [1.59, 15.59, 22.68], [3.17, 14.69, 25.74], [-3.17, 16.5, 27.32], [3.19, 14.65, 28.85], [-1.61, 12.05, 48.7], [1.57, 12.05, 48.72], [1.56, 12.05, 45.44], [-1.61, 12.05, 45.44], [-1.61, 12.04, 42.11], [1.56, 12.04, 42.11], [1.56, 12.04, 38.77], [-1.61, 12.04, 38.77], [-1.61, 12.04, 35.47], [1.56, 12.05, 35.47], [1.56, 12.05, 32.21], [-1.62, 12.05, 32.21], [1.57, 2.14, 48.7], [4.74, 2.14, 48.72], [4.74, 2.14, 45.44], [1.57, 2.14, 45.44], [1.56, 2.14, 42.11], [4.74, 2.14, 42.11], [4.74, 2.14, 38.77], [1.56, 2.14, 38.77], [1.56, 2.13, 35.45], [4.74, 2.14, 35.43], [4.74, 2.15, 32.11], [1.56, 2.14, 32.2], [1.57, 15.35, 48.7], [-1.61, 15.35, 48.72], [-1.61, 15.35, 45.44], [1.57, 15.35, 45.44], [1.56, 15.35, 42.11], [-1.61, 15.35, 42.11], [-1.61, 15.35, 38.77], [1.56, 15.35, 38.77], [1.56, 15.36, 35.44], [-1.61, 15.34, 35.42], [-1.61, 15.35, 32.09], [1.56, 15.36, 32.16], [1.57, 8.75, 48.7], [-1.61, 8.75, 48.72], [-1.61, 8.75, 45.44], [1.57, 8.75, 45.44], [1.56, 8.74, 42.11], [-1.61, 8.74, 42.11], [-1.61, 8.74, 38.77], [1.56, 8.74, 38.77], [1.56, 8.74, 35.44], [-1.61, 8.74, 35.41], [-1.61, 8.73, 32.08], [1.56, 8.73, 32.18], [4.74, 5.44, 48.7], [1.57, 5.44, 48.72], [1.56, 5.45, 45.44], [4.74, 5.44, 45.44], [4.74, 5.44, 42.11], [1.56, 5.44, 42.11], [1.56, 5.44, 38.77], [4.74, 5.44, 38.77], [4.74, 5.44, 35.45], [1.56, 5.44, 35.44], [1.56, 5.42, 32.15], [4.74, 5.43, 32.19]], "largest_force_eV_per_A": 0.024}, "run_times": ["structure search with the learned potential PET-MAD and D3 (204 atoms): 250 s on 16 vCPUs (AMD EPYC).", "r²SCAN+rVV10 potentials and edges of a bulk crystal in our DFT code, 2 runs (2 to 3 atoms): 7 to 9 s each on 16 vCPUs (AMD EPYC, Intel Xeon).", "HSE06 band edges of a bulk crystal in our DFT code, 2 runs (2 to 3 atoms): 6 to 17 s each on 16 vCPUs (AMD EPYC).", "r²SCAN+rVV10 relaxation of a slab in our DFT code, 3 runs (60 to 204 atoms): 64 to 1,461 s each on 16 vCPUs (Intel Xeon).", "r²SCAN+rVV10 single point of a slab in our DFT code, 3 runs (60 to 204 atoms): 30 to 454 s each on 16 vCPUs (Intel Xeon)."]}